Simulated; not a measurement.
{"formula": "La8S11", "space_group": "Cmcm", "property": "orbital make-up of the electronic states", "method": {"name": "r²SCAN+rVV10, with Löwdin's projections of the states", "program": "our DFT code", "known_error": "In our tests on 61 crystals, our DFT code and VASP agreed within 0.05 eV on a centre and 1 point on a share nine times in ten, but another choice of orbitals often changes a share by 10 to 60% of itself, and typically moves a centre by 0.1 eV, or by 0.3 for an early metal's d and 0.7 for a metal's p."}, "notes": ["Our DFT code projects the states on free atoms' orbitals, made orthogonal by Löwdin's method, and our own script averages over energy, so counts and shares are approximate.", "A shell's centre is the mean energy of the middle 80% of its filled states, over all its element's atoms, and its marks are the means around their 10% and 90% points. Its count includes its share of the bonds, so a formally empty shell has one too.", "Energies are from the Fermi level, and states are counted down to −12 eV, or −17 for La 5d and S 3p. A shell may have gaps between its marks, so its centre is a mean and needn't be a level. Weight in a distant band can pull a mark far out, and the centre too.", "Densities of states are of both spins, and are converged to about 5%, except beside narrow peaks and in dips. Those at the Fermi level are averaged over about 0.1 eV, so beside a steep edge they take in its tail.", "The rest of the states lies in shells that aren't named, such as most elements' outer s, or in no orbital, as between the atoms. Most metals' empty p shells aren't projected on, so their neighbours' counts and shares take in part of that weight.", "The d shell of La is wide enough to take in part of the neighbours' states, so its weight in the filled states and at the Fermi level can be too high.", "The f shell of La is empty in the free atom, so its count is mixed in from other states, and its weight in the filled states and at the Fermi level depends much on the projection."], "structure": {"cell": {"a": 4.039, "b": 13.753, "c": 36.628}, "sites": [["La", "4a", 0, 0, 0], ["La", "4c", 0, 0.4926, 0.25], ["La", "8f", 0, 0.0202, 0.6329], ["La", "8f", 0, 0.2395, 0.183], ["La", "8f", 0, 0.2578, 0.5583], ["S", "4c", 0, 0.14, 0.25], ["S", "8f", 0, 0.0937, 0.0689], ["S", "8f", 0, 0.1168, 0.7038], ["S", "8f", 0, 0.3358, 0.1112], ["S", "8f", 0, 0.3533, 0.0158], ["S", "8f", 0, 0.4011, 0.6654]], "relaxed_in": "r²SCAN+rVV10", "starting_structure": "a guess, made by putting other elements into another crystal's structure, and relaxing or resizing it with learned potentials"}, "values": {"filled_shells": {"La 5d": {"electrons_per_atom": 1.8, "centre_eV": null, "lower_mark_eV": null, "upper_mark_eV": -1.5}, "La 4f": {"electrons_per_atom": 0.2, "centre_eV": -3.42, "lower_mark_eV": -4.5, "upper_mark_eV": -1.4}, "S 3p": {"electrons_per_atom": 4.6, "centre_eV": -4.02, "lower_mark_eV": -5.1, "upper_mark_eV": -3.0}}, "states_at_the_fermi_level_per_eV_per_atom": 0.14, "mean_states_per_eV_per_atom_in_ranges_from_the_fermi_level": {"−1.5 to 0 eV": 0.07, "−0.3 to 0 eV": 0.14, "0 to 0.3 eV": 0.25, "0 to 1.5 eV": 1.42}, "shares_at_the_fermi_level_percent": {"La 5d": 76, "La 4f": 14, "S 3p": 6, "the rest": 5}, "states_at_the_fermi_level_per_eV_per_atom_of_its_element": {"La 5d": 0.24, "La 4f": 0.046, "S 3p": 0.013}}, "ground_state": {"method": "r²SCAN+rVV10", "program": "our DFT code", "energy_above_hull_meV_per_atom": 37, "magnetic_order": "none"}, "notes_on_the_results": {"notes": ["Part of La 5d lies far down, among the s bands, which pull its lower mark down to −12.0 eV, and can pull its centre too, which comes out at −4.81 eV, so neither is given as a value.", "Within 1.5 eV of the Fermi level the density of states, per eV and atom and averaged over about 0.1 eV, is highest (5.68) at the upper end of that range. Unaveraged, it is under 0.002, as in a gap or a very light band, from about −2.52 to −1.07 eV.", "The remaining notes are on the crystal's structure and ground state.", "The ground state's Fermi level lies about 1.1 eV above a gap of about 1.5 eV, with 4 electrons between them for every 38 atoms."]}, "run_times": {"this_property": ["Our DFT code, r²SCAN+rVV10 single point with density of states (38 atoms, 243 k-points, 867-point k-mesh for the density of states): 11 min on 16 vCPUs (Intel Xeon)."]}}